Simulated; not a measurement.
{"material": "amorphous Mg₄₀Si₃₆La₂₄ oxynitride with 26% N", "family": "silicate, aluminate and oxynitride glasses", "design": {"Al": 0, "Mg": 40, "Sr": 0, "La": 24, "Y": 0, "Sc": 0, "Ta": 0, "Ti": 0, "nitrogen": 26}, "nominal_atomic_percent": {"Mg": 17.32, "Si": 15.59, "La": 10.39, "O": 41.96, "N": 14.74}, "method": "One small cell of this glass, which a learned potential quenched from the melt. r²SCAN in the DFT code relaxed the atoms without spin, in a cell whose volume the potential had set, and HSE06 was run on the result. A gap lies between a cell's highest filled and lowest empty levels at Γ, so tail and defect states count. The formation energy is from the elements' crystals and O₂ and N₂ molecules, with no correction. The quench is many orders of magnitude faster than any real melt's, and the glass has no hydrogen or pores, so a deposited film may be denser or lighter. This composition may crystallise, unmix or lose nitrogen when it is really melted.", "check_against_measurements": "None of these values has been checked against measurements.", "atoms_in_the_cell": {"La": 8, "Mg": 14, "N": 12, "O": 34, "Si": 13}, "shows_crystalline_order": false, "formation_energy_ev_per_atom": -2.612, "r2scan_gap_ev": 3.28, "hse06_gap_ev": 4.199, "relaxation": {"converged": true, "steps": 6, "energy_change_ev": -0.123, "largest_force_left_ev_per_angstrom": 0.046}, "structure_from_the_learned_potential": {"cubic_cell_side_angstrom": 10.216, "positions_angstrom": {"La": [[7.717, 9.815, 2.226], [1.205, 2.07, 6.198], [1.967, 7.873, 1.244], [6.222, 8.693, 9.33], [9.256, 8.98, 6.197], [5.796, 1.33, 5.411], [0.018, 4.379, 9.533], [4.706, 5.137, 6.323]], "Mg": [[8.59, 5.074, 6.259], [6.097, 3.567, 2.955], [3.479, 3.461, 3.885], [7.33, 6.089, 3.942], [0.497, 4.317, 2.65], [1.662, 6.838, 7.505], [4.775, 0.359, 1.06], [4.942, 6.536, 1.821], [7.952, 5.703, 1.251], [8.05, 2.54, 0.969], [4.799, 8.785, 3.459], [2.819, 9.686, 8.536], [5.783, 2.189, 9.314], [1.561, 1.655, 0.356]], "N": [[8.844, 9.06, 9.742], [3.927, 3.131, 9.737], [0.954, 6.472, 3.204], [8.007, 6.374, 9.491], [2.672, 5.16, 8.198], [7.603, 2.056, 3.004], [5.287, 6.233, 8.86], [2.28, 7.417, 5.681], [3.361, 5.764, 0.688], [9.489, 0.767, 7.699], [5.579, 8.585, 1.544], [4.567, 9.205, 5.723]], "O": [[2.57, 0.485, 1.66], [7.007, 8.616, 6.993], [2.466, 1.867, 4.137], [6.936, 5.036, 7.265], [8.533, 7.061, 2.572], [9.979, 7.323, 7.803], [3.482, 2.891, 6.934], [2.531, 9.503, 4.016], [3.559, 7.161, 3.212], [6.622, 1.082, 0.566], [6.875, 1.886, 7.617], [1.773, 3.584, 1.171], [4.624, 0.626, 3.194], [9.044, 6.698, 5.082], [5.964, 6.885, 5.138], [6.962, 3.937, 9.752], [5.211, 3.405, 4.754], [2.1, 9.995, 6.639], [0.314, 6.797, 0.04], [8.38, 1.786, 5.556], [7.902, 4.267, 4.599], [9.277, 3.464, 7.329], [9.819, 8.903, 3.865], [9.636, 1.537, 0.155], [4.254, 3.545, 2.156], [2.912, 7.677, 8.993], [6.393, 5.401, 2.38], [2.758, 5.008, 4.658], [6.836, 9.316, 4.5], [4.509, 0.065, 9.285], [1.515, 2.701, 8.63], [10.17, 3.044, 4.107], [9.229, 4.208, 1.33], [1.183, 10.074, 9.575]], "Si": [[2.976, 0.65, 3.225], [6.77, 5.345, 8.871], [9.314, 7.461, 9.342], [8.551, 2.811, 4.175], [3.385, 4.025, 0.874], [8.447, 2.024, 7.233], [2.889, 8.994, 5.591], [9.738, 7.275, 3.662], [2.973, 3.452, 8.391], [9.788, 0.233, 9.328], [2.369, 6.53, 4.212], [6.064, 8.42, 5.687], [3.647, 6.167, 9.264]]}}, "structure_relaxed_by_dft": {"cubic_cell_side_angstrom": 10.216, "positions_angstrom": {"La": [[7.69, 9.757, 2.2], [1.207, 2.068, 6.219], [1.968, 7.84, 1.242], [6.163, 8.675, 9.306], [9.233, 8.962, 6.206], [5.816, 1.325, 5.389], [10.192, 4.38, 9.546], [4.738, 5.14, 6.35]], "Mg": [[8.576, 5.063, 6.246], [6.098, 3.576, 2.962], [3.479, 3.478, 3.888], [7.323, 6.089, 3.945], [0.494, 4.327, 2.647], [1.685, 6.865, 7.517], [4.766, 0.382, 1.039], [4.951, 6.542, 1.817], [7.948, 5.709, 1.266], [8.04, 2.509, 0.992], [4.763, 8.786, 3.43], [2.835, 9.694, 8.518], [5.798, 2.213, 9.312], [1.585, 1.658, 0.335]], "N": [[8.848, 9.069, 9.774], [3.924, 3.131, 9.741], [0.936, 6.436, 3.196], [8.007, 6.379, 9.525], [2.682, 5.164, 8.183], [7.606, 2.066, 3.014], [5.288, 6.224, 8.846], [2.24, 7.442, 5.659], [3.371, 5.767, 0.679], [9.498, 0.778, 7.722], [5.582, 8.582, 1.53], [4.562, 9.192, 5.712]], "O": [[2.61, 0.543, 1.657], [7.01, 8.576, 6.965], [2.48, 1.878, 4.152], [6.959, 5.041, 7.278], [8.526, 7.066, 2.593], [9.984, 7.307, 7.825], [3.47, 2.869, 6.948], [2.565, 9.513, 3.977], [3.535, 7.133, 3.209], [6.611, 1.09, 0.557], [6.879, 1.919, 7.597], [1.773, 3.584, 1.193], [4.646, 0.643, 3.19], [9.043, 6.68, 5.093], [5.933, 6.876, 5.113], [6.965, 3.945, 9.753], [5.202, 3.402, 4.764], [2.09, 9.998, 6.621], [0.309, 6.792, 0.055], [8.421, 1.748, 5.548], [7.892, 4.255, 4.598], [9.283, 3.47, 7.305], [9.828, 8.878, 3.907], [9.654, 1.53, 0.183], [4.253, 3.564, 2.162], [2.937, 7.683, 8.984], [6.394, 5.402, 2.382], [2.737, 5.004, 4.684], [6.836, 9.29, 4.483], [4.508, 0.098, 9.263], [1.502, 2.706, 8.629], [10.175, 3.076, 4.125], [9.219, 4.206, 1.335], [1.202, 10.086, 9.554]], "Si": [[3.007, 0.683, 3.221], [6.785, 5.353, 8.881], [9.306, 7.472, 9.362], [8.561, 2.807, 4.183], [3.379, 4.028, 0.882], [8.455, 2.021, 7.221], [2.878, 9.004, 5.562], [9.734, 7.261, 3.677], [2.964, 3.452, 8.398], [9.799, 0.236, 9.347], [2.346, 6.514, 4.216], [6.057, 8.404, 5.666], [3.65, 6.165, 9.255]]}}, "run_times": ["a learned potential's quench at 7 K/ps in LAMMPS, 4 melts to a run, 4 runs (399 to 402 atoms): 3,974 to 4,775 s each on 4 vCPUs (AMD EPYC).", "a learned potential's quench of 6 small cells in LAMMPS (81 atoms): 361 s on 4 vCPUs (AMD EPYC).", "r²SCAN relaxation, 6 runs (78 to 81 atoms): 42 to 61 s each on 16 vCPUs (AMD EPYC).", "r²SCAN single point, 6 runs (78 to 81 atoms): 7 to 25 s each on 16 vCPUs (AMD EPYC, Intel Xeon).", "HSE06 single point, 6 runs (78 to 81 atoms): 20 to 26 s each on 16 vCPUs (AMD EPYC)."]}